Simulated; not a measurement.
{"formula": "AcGeF7", "space_group": "P2_1/m", "property": "orbital make-up of the electronic states", "method": {"name": "r²SCAN, with Löwdin's projections of the states", "program": "our DFT code", "known_error": "In our tests on 61 crystals, our DFT code and VASP agreed within 0.05 eV on a centre and 1 point on a share nine times in ten, but another choice of orbitals often changes a share by 10 to 60% of itself, and typically moves a centre by 0.1 eV, or by 0.3 for an early metal's d and 0.7 for a metal's p."}, "notes": ["Our DFT code projects the states on free atoms' orbitals, made orthogonal by Löwdin's method, and our own script averages over energy, so counts and shares are approximate.", "A shell's centre is the mean energy of the middle 80% of its filled states, over all its element's atoms, and its marks are the means around their 10% and 90% points. Its count includes its share of the bonds, so a formally empty shell has one too.", "What a shell has below the lowest energy that is counted, as in the 2s bands of N, O and F, is left out, so its count can be short.", "Energies are from the valence-band top, and states are counted down to −12 eV, or −17 for Ge 4s. A shell may have gaps between its marks, so its centre is a mean and needn't be a level. Weight in a distant band can pull a mark far out, and the centre too.", "The shares of the highest filled and the lowest empty state are means over any states that are degenerate with them. Those within 0.3 eV can differ, since a flatter band nearby can outweigh that state.", "The d shell of Ac is wide enough to take in part of the neighbours' states, so its weight in the filled states can be too high.", "The f shell of Ac is empty in the free atom, so its count is mixed in from other states, and its weight in the filled states depends much on the projection.", "The values leave out spin–orbit coupling.", "The remaining notes are on the crystal's structure and ground state.", "The gap of a halide in r²SCAN is typically 25 to 35% too narrow, by our tests."], "caution": "Some of these results are doubtful; see the notes after them.", "structure": {"cell": {"a": 6.552, "b": 5.141, "c": 8.306, "beta": 101.94}, "sites": [["Ac", "2e", 0.1679, 0.25, 0.1834], ["Ge", "2e", 0.3026, 0.25, 0.7155], ["F", "2e", 0.2628, 0.25, 0.495], ["F", "2e", 0.3421, 0.25, 0.9379], ["F", "2e", 0.8911, 0.25, 0.9313], ["F", "4f", 0.1054, 0.0058, 0.7062], ["F", "4f", 0.4983, 0.5082, 0.2734]], "relaxed_in": "r²SCAN", "starting_structure": "a guess, made by putting other elements into another crystal's structure, and relaxing or resizing it with learned potentials"}, "values": {"filled_shells": {"Ac 6d": {"electrons_per_atom": 0.8, "centre_eV": -2.05, "lower_mark_eV": -4.2, "upper_mark_eV": -0.7}, "Ac 5f": {"electrons_per_atom": 0.3, "centre_eV": -1.45, "lower_mark_eV": -3.5, "upper_mark_eV": -0.4}, "Ge 4s": {"electrons_per_atom": 0.5, "centre_eV": -6.43, "lower_mark_eV": -7.2, "upper_mark_eV": -6.2}, "Ge 4p": {"electrons_per_atom": 0.7, "centre_eV": -3.79, "lower_mark_eV": -4.1, "upper_mark_eV": -2.9}, "F 2p": {"electrons_per_atom": 5.6, "centre_eV": -1.44, "lower_mark_eV": -4.1, "upper_mark_eV": -0.3}}, "shares_within_0.3_eV_of_the_valence_band_top_percent": {"F 2p": 98, "Ac 5f": 1, "the rest": 1}, "shares_within_0.3_eV_of_the_conduction_band_bottom_percent": {"Ge 4s": 33, "F 2p": 14, "Ac 6d": 2, "the rest": 50}, "shares_of_the_highest_filled_state_percent": {"F 2p": 99}, "shares_of_the_lowest_empty_state_percent": {"Ge 4s": 30, "F 2p": 12, "Ac 6d": 1, "the rest": 57}}, "ground_state": {"method": "r²SCAN", "program": "our DFT code", "energy_above_hull_meV_per_atom": 0, "magnetic_order": "none"}, "notes_on_the_results": {"notes": ["The rest of the states lies in shells that aren't named, such as most elements' outer s, or in no orbital, as between the atoms. At the conduction-band bottom it is so large that the named shells are a poor description. Most metals' empty p shells aren't projected on, so their neighbours' counts and shares take in part of that weight.", "The remaining notes are on the crystal's structure and ground state.", "The crystal's relaxation began in space group P2_1 with 18 atoms in the primitive cell, and ended within 0.03 Å of the higher symmetry of space group P2_1/m."]}, "run_times": {"this_property": ["Our DFT code, r²SCAN single point with density of states (18 atoms, 60 k-points, 693-point k-mesh for the density of states): 39 s on 16 vCPUs (Intel Xeon)."]}}